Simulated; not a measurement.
{"formula": "Mg4Pt3Au", "space_group": "P4/mmm", "property": "plasma frequency and Fermi velocity", "method": {"name": "r²SCAN", "program": "The DFT code and BoltzTraP2 26.3.1", "known_error": "In our tests on 28 metals, its plasma frequencies missed the measured ones by 13% in the median and were mostly too high, most of all in the magnets Fe and FeSn, at 1.7 and 2.6 times the measured."}, "notes": ["BoltzTraP2 interpolated the bands from 408 irreducible k-points. The sums over the Fermi surface are at 300 K, without spin–orbit coupling. The plasma frequency is Drude's, unscreened. All electrons are taken to have one mean free path λ, which isn't calculated. Correlations that make electrons heavier are left out."], "values": {"plasma_frequency_eV": 6.47, "rms_fermi_velocity_1e5_m_per_s": 10.7, "resistivity_times_mean_free_path_1e-16_ohm_m2": 13.4, "lowest_plasma_frequency_eV": 5.92, "highest_plasma_frequency_eV": 7.44, "resistivity_times_mean_free_path_along_best_axis_1e-16_ohm_m2": 10.9, "resistivity_times_mean_free_path_along_worst_axis_1e-16_ohm_m2": 15.1}, "structure": {"cell": {"a": 3.018, "c": 14.001}, "sites": [["Mg", "2g", 0, 0, 0.1217], ["Mg", "2g", 0, 0, 0.3648], ["Pt", "1c", 0.5, 0.5, 0], ["Pt", "2h", 0.5, 0.5, 0.2449], ["Au", "1d", 0.5, 0.5, 0.5]], "relaxed_in": "r²SCAN", "starting_structure": "a guess, made by putting other elements into another crystal's structure, and relaxing or resizing it with learned potentials"}, "ground_state": {"method": "r²SCAN", "program": "dft", "energy_above_hull_meV_per_atom": 7, "magnetic_order": "none"}, "notes_on_the_results": {"notes": ["The plasma frequency is 5.92 eV in the ab plane and 7.44 along c, with a root mean square of 6.47. On their own k-mesh, these sums have 0.22 states per eV and atom at the Fermi level.", "The resistivity times λ is 15.1 × 10⁻¹⁶ Ω m² in the ab plane and 10.9 along c, with a harmonic mean of 13.4."]}, "run_times": {"this_property": ["r²SCAN single point with band energies, 2 runs (8 atoms, 324 k-points): 14 s (bands at 77 k-points) and 21 s (bands at 180 k-points) on 4 vCPUs (AMD EPYC).", "r²SCAN single point with band energies, 3 runs (8 atoms, 324 k-points): from 10 s to 10 s (both of those: bands at 320 k-points) on 16 vCPUs (AMD EPYC), summing to 30 s.", "BoltzTraP2, band interpolation and Boltzmann transport, 3 runs (8 atoms, 11 bands): from 17 s (77 irreducible k-points) to 27 s (180 irreducible k-points) on 4 vCPUs (AMD EPYC), summing to 63 s.", "Together these used 15 vCPU-minutes."]}}